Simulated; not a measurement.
{"formula": "CaB9N", "space_group": "R-3m", "property": "orbital make-up of the electronic states", "method": {"name": "r²SCAN, with Löwdin's projections of the states", "program": "our DFT code", "known_error": "In our tests on 61 crystals, our DFT code and VASP agreed within 0.05 eV on a centre and 1 point on a share nine times in ten, but another choice of orbitals often changes a share by 10 to 60% of itself, and typically moves a centre by 0.1 eV, or by 0.3 for an early metal's d and 0.7 for a metal's p."}, "notes": ["Our DFT code projects the states on free atoms' orbitals, made orthogonal by Löwdin's method, and our own script averages over energy, so counts and shares are approximate.", "A shell's centre is the mean energy of the middle 80% of its filled states, over all its element's atoms, and its marks are the means around their 10% and 90% points. Its count includes its share of the bonds, so a formally empty shell has one too.", "What a shell has below the lowest energy that is counted, as in the 2s bands of N, O and F, is left out, so its count can be short.", "Energies are from the valence-band top, and states are counted down to −12 eV. A shell may have gaps between its marks, so its centre is a mean and needn't be a level. Weight in a distant band can pull a mark far out, and the centre too.", "The shares of the highest filled and the lowest empty state are means over any states that are degenerate with them. Those within 0.3 eV can differ, since a flatter band nearby can outweigh that state.", "The rest of the states lies in shells that aren't named, such as most elements' outer s, or in no orbital, as between the atoms. Most metals' empty p shells aren't projected on, so their neighbours' counts and shares take in part of that weight.", "The empty d shell of Ca is projected on for the shares, and not for the counts.", "The d shell of Ca is wide enough to take in part of the neighbours' states, so its weight in the filled states can be too high."], "structure": {"cell": {"a": 5.541, "c": 20.444}, "sites": [["Ca", "6c", 0, 0, 0.2006], ["B", "18h", 0.1034, 0.8966, 0.5362], ["B", "18h", 0.1074, 0.8926, 0.0681], ["B", "18h", 0.1564, 0.8436, 0.6808], ["N", "6c", 0, 0, 0.3103]], "relaxed_in": "r²SCAN", "starting_structure": "a guess, made by putting other elements into another crystal's structure, and relaxing or resizing it with learned potentials"}, "values": {"filled_shells": {"B 2p": {"electrons_per_atom": 2.2, "centre_eV": -4.74, "lower_mark_eV": -9.2, "upper_mark_eV": -1.7}, "N 2p": {"electrons_per_atom": 4.2, "centre_eV": -5.13, "lower_mark_eV": -8.9, "upper_mark_eV": -1.0}}, "shares_within_0.3_eV_of_the_valence_band_top_percent": {"B 2p": 63, "N 2p": 31, "Ca 3d": 3, "the rest": 3}, "shares_within_0.3_eV_of_the_conduction_band_bottom_percent": {"B 2p": 53, "Ca 3d": 43, "N 2p": 1, "the rest": 4}, "shares_of_the_highest_filled_state_percent": {"B 2p": 65, "N 2p": 32, "Ca 3d": 1, "the rest": 3}, "shares_of_the_lowest_empty_state_percent": {"B 2p": 54, "Ca 3d": 42, "N 2p": 1, "the rest": 4}}, "ground_state": {"method": "r²SCAN", "program": "our DFT code", "energy_above_hull_meV_per_atom": 0, "magnetic_order": "none"}, "notes_on_the_results": {"notes": ["The remaining notes are on the crystal's structure and ground state.", "At its size, the gap in r²SCAN is typically 20 to 40% too narrow, by our tests, and can be under half the real one."]}, "run_times": {"this_property": ["Our DFT code, r²SCAN single point with density of states, 2 runs (22 atoms, 6×6×6 k-mesh, 12×12×12 k-mesh for the density of states): 16 to 20 s each on 16 vCPUs (AMD EPYC).", "Of these, the runs added for the analysis of the shells (methods run: r²SCAN) used 5.3 vCPU-minutes.", "Of these, the runs added for the analysis of the band edges (methods run: r²SCAN) used 4.3 vCPU-minutes.", "A calculation may also rest on runs that weren't added for it."]}}